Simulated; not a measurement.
{"series": "Core-level shifts of the host's atoms around an interstitial guest next to a vacancy of C in 4H-SiC", "what_changes": "the guest and the charge, and with them at times the shape or the kind of site", "about": "These values are gathered from the members' own records, and the series may have further members that aren't given here. A pair of members is compared in the methods that have both. The methods disagree on it if two put it in opposite orders, each by more than any stated margin, and it's otherwise too close to tell if one is within that margin. Signs are counted likewise. A percentage is null where the mean size is within the margin. Agreement between methods doesn't show that they're right.", "quantities": [{"quantity": "the Si 2p shift of the defect's own Si, or else of the one whose bonds it changes most, or if our count of bonds finds none, of the one within 5.5 Å that has the largest initial-state shift, against its own site in the perfect crystal (or, if it's on none, the mean of the sites), in eV", "methods_and_checks": ["Each is a ΔSCF shift in VASP, with a whole core hole, on r²SCAN's structure in a cell of 160 sites, and is positive for a higher binding energy. A small v is a vacancy. This method missed its lab check: r²SCAN's shifts of hosts' atoms were a mean 56% off those measured for the same bonds at surfaces, at interfaces and in films, mostly too large at charged defects and too small at neutral ones, and its shifts of guests were 89% off. That of Si–H in silicon had the wrong sign, and no metal's line was checked. In our tests on a few gas molecules, the frozen core of this PAW file for Si made Si 2p shifts about 10% larger than all-electron ΔSCF's in PySCF with bonds to F or Cl, and about 20% with bonds to O."], "members": [{"member": "v_C–H_i(+1)", "note": "The Si is on or near a site of its own, 1.7 Å from the nearest part of the defect, and has 1 H at 1.73 Å and 3 C at 1.84 to 1.88 Å. The empty site of C is of kind 2 of 2, which has 4 Si at 1.89 Å in the perfect crystal.", "r²SCAN": 0.93, "HSE06": 1.09, "PBEsol": 0.85}, {"member": "v_C–H_i(+3)", "note": "The Si is on or near a site of its own, 2.2 Å from the nearest part of the defect, and has 3 C at 1.82 Å. The empty site of C is of kind 2 of 2, which has 4 Si at 1.89 Å in the perfect crystal.", "r²SCAN": 1.67, "HSE06": 1.86, "PBEsol": 1.59}, {"member": "v_C–H_i(-1)", "note": "The Si is on or near a site of its own, 1.7 Å from the nearest part of the defect, and has 3 C at 1.90 to 1.99 Å and 1 Si at 2.61 Å. The empty site of C is of kind 2 of 2, which has 4 Si at 1.89 Å in the perfect crystal.", "r²SCAN": -0.78, "HSE06": -0.71, "PBEsol": -0.69}], "agreement": {"margin": 0.1, "all methods": {"on_each_member's_sign": {"agree": 3, "disagree": 0}, "on_each_pair's_order": {"agree": 3, "disagree": 0}}, "HSE06 against r²SCAN": {"on_each_member's_sign": {"agree": 3, "disagree": 0}, "on_each_pair's_order": {"agree": 3, "disagree": 0}, "mean_difference": 0.14, "mean_absolute_difference_as_percent_of_the_mean_size": 12.4, "mean_absolute_difference_in_changes_between_members_as_percent_of_their_mean_size": 4.9}, "PBEsol against r²SCAN": {"on_each_member's_sign": {"agree": 3, "disagree": 0}, "on_each_pair's_order": {"agree": 3, "disagree": 0}, "mean_difference": -0.0233, "mean_absolute_difference_as_percent_of_the_mean_size": 7.4, "mean_absolute_difference_in_changes_between_members_as_percent_of_their_mean_size": 6.9}}}, {"quantity": "the C 1s shift of any C that is bonded to H, or else of the defect's own C, or else of the one whose bonds it changes most, or if our count of bonds finds none, of the one within 5.5 Å that has the largest initial-state shift, against its own site in the perfect crystal (or, if it's on none, the mean of the sites), in eV", "methods_and_checks": ["Each is a ΔSCF shift in VASP, with a whole core hole, on r²SCAN's structure in a cell of 160 sites, and is positive for a higher binding energy. A small v is a vacancy. This method missed its lab check: r²SCAN's shifts of hosts' atoms were a mean 56% off those measured for the same bonds at surfaces, at interfaces and in films, mostly too large at charged defects and too small at neutral ones, and its shifts of guests were 89% off. That of Si–H in silicon had the wrong sign, and no metal's line was checked."], "members": [{"member": "v_C–H_i(+1)", "note": "The C is on or near a site of its own, 3.0 Å from the nearest part of the defect, and has 4 Si at 1.88 to 1.91 Å. It was chosen for its initial-state shift. The empty site of C is of kind 2 of 2, which has 4 Si at 1.89 Å in the perfect crystal.", "r²SCAN": 0.68, "HSE06": 0.71, "PBEsol": 0.65}, {"member": "v_C–H_i(+3)", "note": "The C is on or near a site of its own, 3.1 Å from the nearest part of the defect, and has 4 Si at 1.82 to 1.94 Å. It was chosen for its initial-state shift. The empty site of C is of kind 2 of 2, which has 4 Si at 1.89 Å in the perfect crystal.", "r²SCAN": 1.45, "HSE06": 1.48, "PBEsol": 1.4}, {"member": "v_C–H_i(-1)", "note": "The C is on or near a site of its own, 2.6 Å from the nearest part of the defect, and has 4 Si at 1.85 to 1.90 Å. It was chosen for its initial-state shift. The empty site of C is of kind 2 of 2, which has 4 Si at 1.89 Å in the perfect crystal.", "r²SCAN": -0.55, "HSE06": -0.56, "PBEsol": -0.52}], "agreement": {"margin": 0.1, "all methods": {"on_each_member's_sign": {"agree": 3, "disagree": 0}, "on_each_pair's_order": {"agree": 3, "disagree": 0}}, "HSE06 against r²SCAN": {"on_each_member's_sign": {"agree": 3, "disagree": 0}, "on_each_pair's_order": {"agree": 3, "disagree": 0}, "mean_difference": 0.0167, "mean_absolute_difference_as_percent_of_the_mean_size": 2.6, "mean_absolute_difference_in_changes_between_members_as_percent_of_their_mean_size": 2.0}, "PBEsol against r²SCAN": {"on_each_member's_sign": {"agree": 3, "disagree": 0}, "on_each_pair's_order": {"agree": 3, "disagree": 0}, "mean_difference": -0.0167, "mean_absolute_difference_as_percent_of_the_mean_size": 4.1, "mean_absolute_difference_in_changes_between_members_as_percent_of_their_mean_size": 4.0}}}]}